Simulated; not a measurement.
{"film": "amorphous In–Ga–Zn oxide (In:Ga:Zn = 1:1:2)", "defect": "one added F", "series": "Added F atoms in amorphous In–Ga–Zn oxide (In:Ga:Zn = 1:1:2), from site to site", "method": "Plane-wave PAW DFT in our DFT code, at the one k-point (¼, ¼, ¼) and at the film's own fixed lattice. r²SCAN found the structures, with the middle of a smooth cutoff at 330 eV in the searches and then at 540 eV. HSE06, DD-PBE0 and HISS are single points at those structures, at 510 eV. DD-PBE0 has 1/ε∞ = 0.28 of exact exchange, by the film's calculated ε∞, and HISS is a double range-separated hybrid. An even number of electrons was relaxed without spin, and then tested for a lower magnetic state in r²SCAN, but not in the hybrids. \"HSE06, relaxed\" is no single point, but has each structure converged again in HSE06. At each charge DFT relaxed starting structures about the site. Where a first round of those gave a form of the wanted sort, with an even number of electrons, a learned potential proposed more. The lowest form of that sort was taken, which needn't be the lowest in the cell. Where hops were searched, it then settled, step by step, into any lower minimum that it reaches with its charge kept, either over less than 0.2 eV or, if that minimum is no hop away, by a way no higher than its lowest hop. The film wasn't annealed about it. Only the ion F⁻ was searched, between the film's atoms or in the place of an O that it pushes out. The first starts lay within about 3.5 Å of the chosen O, and were followed wherever they relaxed to. A hop moves the defect by over 1.5 Å, or changes which anions are bonded to each other. It keeps its charge all the way, and in r²SCAN has a barrier back of at least 0.15 eV. Ways on which the charge leaves for a band weren't aimed at, and don't count. A move of under 2.5 Å counts only if the ion both loses a metal and gains one. Changing places with an O was hardly searched. A hop may only cross the void that it's in, and leaving that can take several times as much, so the lowest doesn't show how mobile it is. A hop's barrier is r²SCAN's highest saddle over the start, with no zero-point energy or correction for images. Where it has several, those within 0.1 eV of that one were tested too, and some lower ones, as where its prefactor is large. Its rate adds the waiting time over any of them that lengthens the wait by a quarter or more in some method. An untested one may still be the slowest. A rate is along that one way, and counts no time in any minimum but the start. A hop's end may fall further. A single hop may be undone, so these aren't the activation energies of diffusion. Climbing-image nudged elastic bands (NEBs) ran towards the likeliest neighbouring minima. A saddle was sought at each hump, and any that converged was relaxed down both sides, until saddles, or NEBs with no hump, joined the two ends, or a few rounds had run. The lowest hops found are given, with each sort of end in turn. Rates are from harmonic transition-state theory with quantum modes and no thermal expansion, times Skodje and Truhlar's tunnelling factor for a parabolic barrier. A prefactor is one saddle's rate divided by exp(−barrier/kT), so it includes the zero-point energy, which the barrier leaves out. Every method's rate has r²SCAN's prefactor, in which any other mode within 15 cm⁻¹ of zero counts as 15. The modes are the whole cell's, at the lower cutoff. Structures and charges are r²SCAN's. A way that was still unjoined after a few rounds of NEBs was dropped, unless those put it under every joined hop, in which case more were run. In, Ga and Zn count as bonded to O, F or N within 2.65, 2.35 and 2.5 Å, and to Cl within 0.35 more. Two anions are bonded within 2.1 Å, or 2.3 with Cl. A metal's count of O leaves out an added O₂. Its bond to O is broken or made if it passes that length by 0.15 Å on both sides.", "film's_making": "The film is modelled by 8 cubic, periodic and stoichiometric cells of 162 atoms, with no surface and no hydrogen of their own. A learned potential cooled each from a melt, at 30 K/ps from 1,900 to 700 K, at no pressure. Most compositions were cooled more slowly, but those like this one then tend to crystallise. r²SCAN relaxed the cells to zero pressure, though a cube keeps a shear stress of about 1 GPa, and aged them: it put a vacancy (neutral, and +2) or a proton at each O, or a hydride beside each metal atom, relaxed, undid that and relaxed again, and kept any form that was over 0.04 eV lower with no O–O or metal–metal bond. A wider search can still find lower ones. A sputtered or ALD film isn't made so, and its structure may differ.", "known_errors": "At 14 sites of seven such defects in two compositions, r²SCAN's search was repeated with about twice the starts and paths. Two, of F and Cl in an O's place, found lower starts and hadn't ended. Of the others' 14 lowest barriers, eight stayed within 0.05 eV, and six fell, by 3 to 23%, so a lower hop is often missed. Converged again in cells four times as large, in r²SCAN at the lower cutoff, 13 barriers moved by 0.06 eV (root mean square; 4% of their mean), and one of them by about 20%. Another, which moves 26 atoms, didn't converge there. At the same structures, 94 r²SCAN barriers, none of them O₂'s, differed in VASP by 0.05 eV (root mean square; 4% of their mean), and the oxide ion's by 9%. Against the RPA at the same structures, 131 barriers of F, Cl, N₂ and the oxide ion differed by 8% in r²SCAN, 4% in HSE06, 5% in DD-PBE0 and 14% in HISS (root mean squares, over their mean of 1.3 eV). These defects' prefactors weren't tested, and nor was the harmonic approximation.", "lab_check": "We know of no measured barrier or rate that is surely this defect's, so these values are unchecked.", "cell": {"atoms": "In18 Ga18 Zn36 O90", "side_Å": 12.83, "film's_density_g/cm³": 5.67}, "site": "cell 5, site 159, an O that was chosen at random, apart from its cell's others", "charges": [{"charge": "−1", "start": {"it_is": "a fluoride ion", "its_anions": [{"atom": "F", "its_metals_(and_how_many_O_each_has)": "Zn at 2.05 Å (3 O), In at 2.12 Å (5 O)", "Bader_charge_e": -0.81}]}, "search": "21 relaxations at neighbouring places, 21 NEBs and 31 saddles, some of which may be the same", "hops": [{"hop": "F moves to another place", "its_move_Å": 2.98, "its_metals": {"kept": "In", "lost": "Zn", "gained": "InZn"}, "saddles_on_the_way": 1, "film's_change": {"furthest_move": "F by 2.98 Å", "move_over_0.5_Å": "1 F, 2 Zn and 2 O", "bonds_broken": "2 Zn–O", "bonds_made": "2 Zn–O"}, "saddle": {"its_unstable_mode_moves_most": "F", "its_anions": [{"atom": "F", "its_metals_(and_how_many_O_each_has)": "Zn at 1.92 Å (3 O), In at 2.08 Å (5 O), In at 2.15 Å (5 O)", "Bader_charge_e": -0.79}], "atoms_within_3.5_Å_of_the_moving_F_xyz": "F 0.00 0.00 0.00; Zn 0.83 -1.49 0.88; In 0.91 1.80 -0.51; In -1.68 -0.52 -1.22; O -0.93 -2.14 0.11; O -0.90 1.38 -1.71; O 2.44 0.33 0.16; O 0.02 -0.79 2.53; O 0.12 2.19 1.52; Zn -1.85 -1.18 1.80; O -2.82 -0.12 0.52; Ga 0.61 1.05 2.91; Ga 2.97 -1.19 -0.78; O 2.06 -2.67 -0.02", "imaginary_wavenumber_cm⁻¹": 100}, "end": {"it_is": "a fluoride ion", "its_anions": [{"atom": "F", "its_metals_(and_how_many_O_each_has)": "Zn at 2.07 Å (4 O), In at 2.11 Å (5 O), In at 2.20 Å (5 O)", "Bader_charge_e": -0.8}]}, "end_over_the_start_eV": {"r²SCAN": 1.23, "HSE06": 1.34, "DD-PBE0": 1.35, "HISS": 1.39, "HSE06, relaxed": 1.31}, "barrier_eV": {"r²SCAN": 1.6, "HSE06": 1.69, "DD-PBE0": 1.67, "HISS": 1.65, "HSE06, relaxed": 1.69}, "barrier's_range_across_methods": {"eV": 0.09, "percent_of_their_mean": 6}, "repeats": [{"method": "Exact exchange with RPA correlation in our DFT code, on r²SCAN's orbitals, with a screening cutoff of 200 eV and at the same k-point and structures. The program warns of so coarse a mesh, but in one InGaZnO₄ cell a 2×2×2 one moved a level and two barriers of vacancies or H by under 0.01 eV (about 1% of a barrier).", "barrier_eV": 1.67}], "zero-point_change_eV": 0.03, "rates": {"100 °C": {"prefactor_THz": 1.0, "log10_of_the_rate_per_second": {"r²SCAN": -9.5, "HSE06": -10.8, "DD-PBE0": -10.6, "HISS": -10.3, "HSE06, relaxed": -10.8}, "range_in_decades": 1.2}, "250 °C": {"prefactor_THz": 1.2, "log10_of_the_rate_per_second": {"r²SCAN": -3.3, "HSE06": -4.2, "DD-PBE0": -4.0, "HISS": -3.8, "HSE06, relaxed": -4.1}, "range_in_decades": 0.9}, "400 °C": {"prefactor_THz": 1.4, "log10_of_the_rate_per_second": {"r²SCAN": 0.2, "HSE06": -0.5, "DD-PBE0": -0.4, "HISS": -0.2, "HSE06, relaxed": -0.5}, "range_in_decades": 0.7}}}, {"hop": "F moves to another place", "its_move_Å": 3.72, "its_metals": {"kept": "none", "lost": "InZn", "gained": "InGa"}, "saddles_on_the_way": 1, "film's_change": {"furthest_move": "F by 3.72 Å", "move_over_0.5_Å": "1 F and 1 O"}, "saddle": {"its_unstable_mode_moves_most": "F", "its_anions": [{"atom": "F", "its_metals_(and_how_many_O_each_has)": "Zn at 2.03 Å (4 O), Ga at 2.04 Å (4 O)", "Bader_charge_e": -0.82}], "atoms_within_3.5_Å_of_the_moving_F_xyz": "F 0.00 0.00 0.00; Zn 1.11 1.47 -0.86; Ga -0.22 -1.36 -1.50; O -0.93 -2.11 0.07; O 0.48 0.14 -2.36; O -0.09 0.38 2.50; O -0.61 2.47 -0.61; In -0.91 -1.47 2.11; In -0.93 2.06 1.58; O 2.22 1.46 0.81; In -2.31 1.58 -1.40; O -2.74 1.57 0.79; O 1.08 -2.76 -1.65", "imaginary_wavenumber_cm⁻¹": 121}, "end": {"it_is": "a fluoride ion", "its_anions": [{"atom": "F", "its_metals_(and_how_many_O_each_has)": "Ga at 1.93 Å (4 O), In at 2.12 Å (5 O)", "Bader_charge_e": -0.8}]}, "end_over_the_start_eV": {"r²SCAN": 0.78, "HSE06": 0.78, "DD-PBE0": 0.77, "HISS": 0.78, "HSE06, relaxed": 0.78}, "barrier_eV": {"r²SCAN": 1.62, "HSE06": 1.63, "DD-PBE0": 1.64, "HISS": 1.7, "HSE06, relaxed": 1.63}, "barrier's_range_across_methods": {"eV": 0.08, "percent_of_their_mean": 5}, "zero-point_change_eV": -0.01, "rates": {"100 °C": {"prefactor_THz": 5.8, "log10_of_the_rate_per_second": {"r²SCAN": -9.1, "HSE06": -9.3, "DD-PBE0": -9.4, "HISS": -10.2, "HSE06, relaxed": -9.3}, "range_in_decades": 1.1}, "250 °C": {"prefactor_THz": 5.9, "log10_of_the_rate_per_second": {"r²SCAN": -2.8, "HSE06": -3.0, "DD-PBE0": -3.0, "HISS": -3.6, "HSE06, relaxed": -3.0}, "range_in_decades": 0.8}, "400 °C": {"prefactor_THz": 5.9, "log10_of_the_rate_per_second": {"r²SCAN": 0.7, "HSE06": 0.5, "DD-PBE0": 0.5, "HISS": 0.0, "HSE06, relaxed": 0.5}, "range_in_decades": 0.6}}}], "barriers_of_the_other_hops_that_were_found,_in_r²SCAN_at_the_lower_cutoff_eV": [1.77, 1.8, 1.97, 2.11, 2.12]}], "note_on_the_runs": "A run of rough relaxations has up to four, with the time of all and the steps of the longest.", "run_times": ["rough r²SCAN relaxations of a search, in our DFT code, 6 runs (163 atoms): 215 to 1,548 s each on 4 vCPUs (AMD EPYC, Intel Xeon).", "rough r²SCAN bands, with their saddles and descents, in our DFT code, 21 runs (163 atoms): 300 to 5,488 s each on 4 vCPUs (AMD EPYC, Intel Xeon).", "r²SCAN saddle search and single point, in our DFT code, 2 runs (163 atoms): 436 to 448 s each on 8 vCPUs (Intel Xeon).", "single points in HSE06, DD-PBE0, HISS, with the search for lower states, in our DFT code, 4 runs (163 atoms): 37 to 57 s each on one H100.", "HSE06 saddle search and single point, in our DFT code, 2 runs (163 atoms): 24 to 49 s each on one H100.", "r²SCAN relaxation and single point, in our DFT code, 2 runs (163 atoms): 351 to 366 s each on 8 vCPUs (Intel Xeon).", "HSE06 relaxation and single point, in our DFT code, 2 runs (163 atoms): 23 to 43 s each on one H100.", "the whole cell's rough r²SCAN force constants, by finite differences, in our DFT code, 3 runs (163 atoms): 199 to 201 s each on one H100.", "single point with r²SCAN, then the RPA, in our DFT code, 2 runs (163 atoms): 99 to 100 s each on one H100."]}